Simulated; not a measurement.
{"material": "P6₃/mmc Zr(10-10) on Pca2₁ HfO₂(100)", "family": "metals on semiconductors and insulators", "design": {"substrate": "HfO2 Pca2_1", "film": "Zr", "fit": 1}, "method": "One abrupt interface between two stoichiometric slabs in vacuum, at 0 K, with the film strained to the substrate. Indices are on the axes of each space group's standard setting. Each crystal was relaxed beforehand in r²SCAN+rVV10 in VASP. The learned potential PET-MAD ranked its faces and endings, and with D3 chose the arrangement, and but for magnetic metals and some other magnets set the film's thinning and inner displacements and each slab's far face, which DFT holds as they are. r²SCAN+rVV10 in our DFT code (PAW, 480 eV, dipole correction) relaxed up to 6 Å on each side of the interface, and the same atoms of each slab alone, for up to three pairs of endings. The values are those of the pair with the highest work of separation less the cost of its two cuts, which is the potential's less what the bare slabs gain in DFT. Band edges are those of the unstrained bulk crystals in HSE06, plus any spin–orbit shift from r²SCAN in VASP, lined up by the atoms' potentials in each slab's middle, and followed to the interface along any field there.", "check_against_measurements": {"summary": "The barriers were compared with published measurements on 249 pairs, whatever face was measured and with a pair's two barriers related by its measured gap, and were 0.45 eV off for electrons and 0.53 for holes (root mean square), with the largest misses on wide gaps. Their differences between two substrates under one metal beat predicting none, though for electrons only narrowly without the gaps of over 5 eV, but those between two metals on one substrate didn't: they were 0.44 eV off against 0.38, though 70% of those measured at 0.2 eV or more had the right sign. The works were compared with those of 62 pairs, mostly from liquid drops on ceramics or glass and then raised by 28% (the median by which the solid metals' calculated surface energies exceed their liquids' measured surface tensions), and were 0.76 J/m² too high on average, most of all on nitrides, SiC and diamond, and their differences were worse than predicting none (1.04 against 0.54 J/m²). The dipole is unchecked. Where two metals' barriers were calculated to differ by 0.65 eV or more, the measured difference was typically a third of that, so a ranking of metals is the calculation's, and may not hold in real contacts. The 25 electron barriers that were calculated at 0.6 eV or less, with 1.5 eV or more for holes, were 0.5 eV too low on average. About a fifth of the library was added after this comparison: most of its magnets, ordered alloys and semimetals, every crystal of over 24 atoms, and those with Pr, Nd or a noble gas. Eleven electron barriers with those metals, seven of them Cr's, were then 0.77 eV off, or 0.43 without Cr on BN, which was 2.2 eV too low. Three more were stopped unfinished.", "properties": {"electron barrier": {"bar": "missed, with an error in a change of substrate of 0.63 eV, against a bar of 0.40 and 1.31 for predicting no change", "least_change_taken_as_resolved": "0.65 eV"}, "hole barrier": {"bar": "missed, with an error in a change of substrate of 0.80 eV, against a bar of 0.40 and 1.71 for predicting no change", "least_change_taken_as_resolved": "0.8 eV"}}, "failed": {"a barrier's change between two metals on one substrate": "an error of 0.44 eV, against a bar of 0.40 and 0.38 for predicting no change", "work of separation": "an error in a change of 1.04 J/m², against a bar of 0.45 and 0.54 for predicting no change"}}, "known_limit": "Against measurements of liquid metals on crystals with a gap, this method's works of separation did worse than predicting no change. They are those of ideal, clean faces, and can be many times the measured ones, above all on diamond, SiC and nitrides.", "warnings": ["Nothing tests how far the two crystals would react in time, or whether this interface could be grown. Other faces, endings or oxygen contents can give very different values."], "caution": "Some of these results are doubtful; see the notes after them.", "substrate": {"formula": "HfO2", "space_group": "Pca2_1", "lattice_lengths_A": [5.223, 5.015, 5.037], "face": "(100)", "cells_in_the_ending": 1, "outer_planes_before_relaxing": "O, O at 0.5 Å, Hf at 1.1 Å, Hf at 1.4 Å (the cut goes through a plane of O₂, and leaves it partly filled, with O)", "on_the_relaxed_bare_face": "each element's outermost atom lies at a depth of 0.0 Å for O and 0.9 Å for Hf", "hse06_gap_eV": 6.04, "r2scan_rvv10_gap_without_spin_orbit_coupling_eV": 4.95, "spin_orbit_coupling_included": true, "bare_ionisation_energy_eV": 8.8, "bare_electron_affinity_eV": 2.76}, "film": {"formula": "Zr", "space_group": "P6_3/mmc", "lattice_lengths_A": [3.236, 3.236, 5.14], "face": "(10-10)", "cells_in_the_ending": 1, "outer_planes_before_relaxing": "Zr, Zr at 0.9 Å, Zr at 2.8 Å", "note": "The lattice lengths are the unstrained crystal's, and the bare levels the strained film's.", "bare_work_function_eV": 3.82}, "fit": "3 cells of Zr(10-10) on 2 of HfO₂(100), with [0001] along [001], in 50.5 Å² and 114 atoms; the film is strained by +3.3% and −2.0% in the plane and −0.9% along its normal", "values": {"electron_barrier_eV": 1.49, "hole_barrier_eV": 4.55, "work_of_separation_J_per_m2": 2.64, "shortest_distance_across_A": 2.06, "interface_dipole_eV": -0.44}, "standard_errors": {}, "definitions": {"electron_barrier_eV": "The substrate's conduction edge less the Fermi level.", "hole_barrier_eV": "The Fermi level less the substrate's valence edge.", "work_of_separation_J_per_m2": "The energy to part the interface into two relaxed slabs, with the film still strained.", "shortest_distance_across_A": "The shortest distance between an atom of the substrate and one of the film.", "interface_dipole_eV": "How far joining raises the film's levels against the substrate's, from where a common vacuum level puts them."}, "search": ["the learned potential PET-MAD, with D3's dispersion, relaxed 32 placings, and has a work of separation of 2.54 J/m² for this one", "HfO₂ ends, before relaxing and in one cell of its face, in O, O at 0.5 Å, Hf at 1.1 Å, Hf at 1.4 Å (the cut goes through a plane of O₂, and leaves it partly filled, with O)", "Zr ends, before relaxing and in one cell of its face, in Zr, Zr at 0.9 Å, Zr at 2.8 Å"], "other_endings": [], "bonding": "shortest distance across 2.06 Å (Zr–O, the film's atom first); contacts within 1.17 times their covalent radii and 0.7 Å of both atoms' shortest: Zr–O 15.8 per nm² at 2.06–2.50 Å, Zr–Hf 4.0 per nm² at 2.99–3.59 Å", "structure": {"cell_A": [[0.0, 5.037, 0.0], [-10.029, 0.0, 0.0], [0.0, 0.0, 44.8]], "symbols": "O O Hf Hf O O O O Hf Hf O O O O Hf Hf O O O O Hf Hf O O O O Hf Hf O O O O Hf Hf O O O O Hf Hf O O O O Hf Hf O O O O Hf Hf O O O O Hf Hf O O O O Hf Hf O O O O Hf Hf O O O O Hf Hf O O O O Hf Hf O O Zr Zr Zr Zr Zr Zr Zr Zr Zr Zr Zr Zr Zr Zr Zr Zr Zr Zr Zr Zr Zr Zr Zr Zr Zr Zr Zr Zr Zr Zr", "substrate_atoms": 84, "positions_from_the_learned_potential_A": [[-10.01, 3.82, 6.9], [-2.55, 1.13, 7.09], [-3.81, 2.53, 7.84], [-1.22, 4.99, 8.02], [-2.29, 3.43, 8.71], [-4.93, 1.29, 8.95], [-4.91, 3.79, 9.49], [-2.28, 0.84, 9.83], [-1.2, 2.52, 10.43], [-3.84, 5.01, 10.75], [-2.84, 3.27, 11.32], [-0.18, 1.26, 11.75], [-0.19, 3.77, 12.05], [-2.87, 0.69, 12.54], [-3.85, 2.52, 13.06], [-1.17, 0.0, 13.4], [-2.15, 3.21, 13.92], [-4.81, 1.26, 14.45], [-4.81, 3.78, 14.61], [-2.15, 0.69, 15.15], [-1.17, 2.52, 15.67], [-3.85, 0.0, 16.01], [-2.87, 3.21, 16.53], [-0.2, 1.26, 17.07], [-0.2, 3.78, 17.23], [-2.87, 0.69, 17.76], [-3.85, 2.52, 18.28], [-1.17, 0.0, 18.62], [-2.15, 3.21, 19.14], [-4.83, 1.26, 19.7], [-4.82, 3.79, 19.88], [-2.17, 0.72, 20.41], [-1.2, 2.52, 20.88], [-3.86, 0.02, 21.22], [-2.89, 3.25, 21.73], [-0.17, 1.28, 22.29], [-0.19, 3.82, 22.58], [-2.84, 0.75, 23.07], [-3.86, 2.53, 23.47], [-1.16, 0.08, 23.89], [-2.22, 3.37, 24.27], [-4.91, 1.34, 24.86], [-5.0, 3.82, 6.9], [-7.57, 1.13, 7.09], [-8.83, 2.53, 7.84], [-6.24, 4.99, 8.02], [-7.31, 3.43, 8.71], [-9.95, 1.29, 8.95], [-9.92, 3.79, 9.49], [-7.29, 0.84, 9.83], [-6.21, 2.52, 10.43], [-8.85, 5.01, 10.75], [-7.85, 3.27, 11.32], [-5.2, 1.26, 11.75], [-5.21, 3.77, 12.05], [-7.88, 0.69, 12.54], [-8.86, 2.52, 13.06], [-6.18, 0.0, 13.4], [-7.16, 3.21, 13.92], [-9.83, 1.26, 14.45], [-9.83, 3.78, 14.61], [-7.16, 0.69, 15.15], [-6.18, 2.52, 15.67], [-8.86, 0.0, 16.01], [-7.88, 3.21, 16.53], [-5.22, 1.26, 17.07], [-5.22, 3.78, 17.23], [-7.88, 0.69, 17.76], [-8.86, 2.52, 18.28], [-6.18, 0.0, 18.62], [-7.16, 3.21, 19.14], [-9.84, 1.26, 19.71], [-9.83, 3.78, 19.9], [-7.19, 0.72, 20.43], [-6.18, 2.51, 20.87], [-8.88, 5.04, 21.24], [-7.84, 3.25, 21.81], [-5.21, 1.27, 22.28], [-5.25, 3.8, 22.55], [-7.9, 0.68, 23.16], [-8.85, 2.48, 23.44], [-6.16, 5.02, 23.92], [-7.33, 3.26, 24.63], [-0.1, 1.6, 25.03], [-3.83, 0.27, 37.9], [-2.16, 2.79, 37.17], [-2.15, 0.27, 35.29], [-0.48, 2.8, 34.52], [-3.8, 0.27, 32.59], [-2.13, 2.79, 31.73], [-2.21, 0.25, 29.67], [-0.44, 2.79, 29.02], [-3.95, 0.27, 26.56], [-1.89, 2.89, 26.23], [-7.17, 0.27, 37.9], [-5.5, 2.79, 37.17], [-5.49, 0.27, 35.29], [-3.82, 2.8, 34.52], [-7.15, 0.27, 32.59], [-5.48, 2.79, 31.73], [-5.39, 0.27, 29.78], [-3.87, 2.77, 28.75], [-7.17, 0.38, 27.46], [-5.74, 2.85, 26.23], [-0.49, 0.27, 37.9], [-8.84, 2.79, 37.17], [-8.83, 0.27, 35.29], [-7.16, 2.8, 34.52], [-0.46, 0.27, 32.59], [-8.82, 2.79, 31.73], [-8.9, 0.27, 29.87], [-7.17, 2.84, 29.15], [-0.45, 0.32, 27.0], [-8.78, 2.91, 26.4]], "relaxed_positions_A": [[-10.01, 3.82, 6.9], [-2.55, 1.13, 7.09], [-3.81, 2.53, 7.84], [-1.22, 4.99, 8.02], [-2.29, 3.43, 8.71], [-4.93, 1.29, 8.95], [-4.91, 3.79, 9.49], [-2.28, 0.84, 9.83], [-1.2, 2.52, 10.43], [-3.84, 5.01, 10.75], [-2.84, 3.27, 11.32], [-0.18, 1.26, 11.75], [-0.19, 3.77, 12.05], [-2.87, 0.69, 12.54], [-3.85, 2.52, 13.06], [-1.17, 0.0, 13.4], [-2.15, 3.21, 13.92], [-4.81, 1.26, 14.45], [-4.81, 3.78, 14.61], [-2.15, 0.69, 15.15], [-1.17, 2.52, 15.67], [-3.85, 0.0, 16.01], [-2.87, 3.21, 16.53], [-0.2, 1.26, 17.07], [-0.2, 3.78, 17.23], [-2.87, 0.69, 17.76], [-3.85, 2.52, 18.28], [-1.17, 0.0, 18.62], [-2.15, 3.21, 19.14], [-4.82, 1.27, 19.66], [-4.82, 3.8, 19.86], [-2.16, 0.7, 20.38], [-1.2, 2.52, 20.9], [-3.86, 0.02, 21.25], [-2.9, 3.22, 21.7], [-0.18, 1.24, 22.24], [-0.18, 3.78, 22.53], [-2.86, 0.7, 23.04], [-3.88, 2.52, 23.5], [-1.16, 0.04, 23.84], [-2.17, 3.3, 24.2], [-4.87, 1.25, 24.83], [-5.0, 3.82, 6.9], [-7.57, 1.13, 7.09], [-8.83, 2.53, 7.84], [-6.24, 4.99, 8.02], [-7.31, 3.43, 8.71], [-9.95, 1.29, 8.95], [-9.92, 3.79, 9.49], [-7.29, 0.84, 9.83], [-6.21, 2.52, 10.43], [-8.85, 5.01, 10.75], [-7.85, 3.27, 11.32], [-5.2, 1.26, 11.75], [-5.21, 3.77, 12.05], [-7.88, 0.69, 12.54], [-8.86, 2.52, 13.06], [-6.18, 0.0, 13.4], [-7.16, 3.21, 13.92], [-9.83, 1.26, 14.45], [-9.83, 3.78, 14.61], [-7.16, 0.69, 15.15], [-6.18, 2.52, 15.67], [-8.86, 0.0, 16.01], [-7.88, 3.21, 16.53], [-5.22, 1.26, 17.07], [-5.22, 3.78, 17.23], [-7.88, 0.69, 17.76], [-8.86, 2.52, 18.28], [-6.18, 0.0, 18.62], [-7.16, 3.21, 19.14], [-9.83, 1.26, 19.66], [-9.83, 3.78, 19.87], [-7.17, 0.69, 20.4], [-6.16, 2.52, 20.9], [-8.85, 5.01, 21.24], [-7.85, 3.19, 21.77], [-5.21, 1.28, 22.25], [-5.25, 3.82, 22.53], [-7.92, 0.61, 23.13], [-8.86, 2.43, 23.44], [-6.18, 4.94, 24.0], [-7.3, 3.17, 24.56], [-0.05, 1.54, 24.99], [-3.73, 0.22, 37.9], [-2.06, 2.74, 37.18], [-2.05, 0.22, 35.29], [-0.38, 2.74, 34.52], [-3.7, 0.21, 32.59], [-2.03, 2.73, 31.73], [-2.11, 0.22, 29.66], [-0.33, 2.76, 28.97], [-3.88, 0.23, 26.54], [-1.79, 2.87, 26.17], [-7.07, 0.22, 37.9], [-5.4, 2.74, 37.18], [-5.39, 0.22, 35.29], [-3.72, 2.74, 34.52], [-7.05, 0.21, 32.59], [-5.38, 2.73, 31.73], [-5.3, 0.21, 29.77], [-3.73, 2.74, 28.75], [-7.15, 0.2, 27.44], [-5.68, 2.78, 26.23], [-0.39, 0.22, 37.9], [-8.74, 2.74, 37.18], [-8.73, 0.22, 35.29], [-7.06, 2.74, 34.52], [-0.36, 0.21, 32.59], [-8.72, 2.73, 31.73], [-8.79, 0.2, 29.9], [-7.08, 2.72, 29.14], [-0.38, 0.32, 26.88], [-8.69, 2.9, 26.39]], "largest_force_eV_per_A": 0.037}, "notes_on_the_results": {"warnings": ["HfO₂'s bare levels, and so the dipole, are those of its partly filled plane, and may be far from a real surface's. So may the line-up, where the crystals hardly bond."]}, "run_times": ["structure search with the learned potential PET-MAD and D3 (114 atoms): 278 s on 16 vCPUs (AMD EPYC).", "r²SCAN+rVV10 potentials and edges of a bulk crystal in our DFT code (12 atoms): 10 s on 16 vCPUs (Intel Xeon).", "HSE06 band edges of a bulk crystal in our DFT code (12 atoms): 11 s on 16 vCPUs (AMD EPYC).", "r²SCAN+rVV10 relaxation of a slab in our DFT code, 3 runs (30 to 114 atoms): 53 to 461 s each on 16 vCPUs (AMD EPYC).", "r²SCAN+rVV10 single point of a slab in our DFT code, 3 runs (30 to 114 atoms): 18 to 575 s each on 16 vCPUs (AMD EPYC, Intel Xeon)."]}